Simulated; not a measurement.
{"formula": "Ra3MnThS6", "space_group": "R-3c", "property": "Bader charges", "method": {"name": "r²SCAN+rVV10, with Bader's analysis of the density", "program": "our DFT code", "known_error": "In our tests on over 100 crystals, our DFT code's and VASP's mean charges of an element differed by 0.01 e in the median, and by about 0.3 e at most, in perchlorates, where our DFT code's match a calculation with all the electrons."}, "notes": ["A Bader charge is not an oxidation state: in a salt it's usually smaller, and in an alloy it also counts how the atoms share the space.", "Our own script averages the atoms' charges, and gives any maximum of the density on a bond between two like atoms of a non-metal or metalloid to those atoms.", "The values leave out spin–orbit coupling.", "The remaining notes are on the crystal's structure and ground state.", "Nearly all the compounds of Ra from which the hull is built are copies of like elements' compounds, so a missing competing phase is likelier than usual.", "Without a U, the gap in r²SCAN+rVV10 of a compound with moments on an open d shell can be several times too narrow.", "r²SCAN+rVV10 can choose the wrong magnetic order, or give one to a crystal that really has none."], "caution": "The crystal's structure or ground state is in some doubt; see the notes after the results.", "values": {"mean_charges_e": {"Ra": 1.52, "Mn": 1.24, "Th": 2.3, "S": -1.35}, "mean_basin_volumes_Å3": {"Ra": 30.2, "Mn": 11.7, "Th": 22.1, "S": 30.6}}, "structure": {"cell": {"a": 12.376, "c": 13.948}, "sites": [["Ra", "18e", 0.3794, 0, 0.25], ["Mn", "6b", 0, 0, 0], ["Th", "6a", 0, 0, 0.25], ["S", "36f", 0.0257, 0.1789, 0.3838]], "relaxed_in": "r²SCAN+rVV10", "starting_structure": "a guess, made by putting other elements into another crystal's structure, with its cell estimated from like compounds, by learned potentials and a fit to DFT's volumes"}, "ground_state": {"method": "r²SCAN+rVV10", "program": "our DFT code", "energy_above_hull_meV_per_atom": 0, "magnetic_order": "antiferromagnetic"}, "notes_on_the_results": {"notes": ["The remaining notes are on the crystal's structure and ground state.", "In rougher runs, whose k-points may differ, another magnetic order lies only 1.7 meV per Mn above the one that is given, and has a gap in r²SCAN+rVV10 that is about 0.3 eV narrower."]}, "run_times": {"this_property": ["Our DFT code, r²SCAN+rVV10 single point with Bader charges (44 atoms, 40 k-points, spin-polarised): 2.3 min on 16 vCPUs (Intel Xeon)."]}}